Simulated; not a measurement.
{"formula": "RaSeO3", "space_group": "P2_1/m", "property": "orbital make-up of the electronic states", "method": {"name": "r²SCAN, with Löwdin's projections of the states", "program": "our DFT code", "known_error": "In our tests on 61 crystals, our DFT code and VASP agreed within 0.05 eV on a centre and 1 point on a share nine times in ten, but another choice of orbitals often changes a share by 10 to 60% of itself, and typically moves a centre by 0.1 eV, or by 0.3 for an early metal's d and 0.7 for a metal's p."}, "notes": ["Our DFT code projects the states on free atoms' orbitals, made orthogonal by Löwdin's method, and our own script averages over energy, so counts and shares are approximate.", "A shell's centre is the mean energy of the middle 80% of its filled states, over all its element's atoms, and its marks are the means around their 10% and 90% points. Its count includes its share of the bonds, so a formally empty shell has one too.", "What a shell has below the lowest energy that is counted, as in the 2s bands of N, O and F, is left out, so its count can be short.", "Energies are from the valence-band top, and states are counted down to −12 eV. A shell may have gaps between its marks, so its centre is a mean and needn't be a level. Weight in a distant band can pull a mark far out, and the centre too.", "The shares of the highest filled and the lowest empty state are means over any states that are degenerate with them. Those within 0.3 eV can differ, since a flatter band nearby can outweigh that state.", "The rest of the states lies in shells that aren't named, such as most elements' outer s, or in no orbital, as between the atoms. Most metals' empty p shells aren't projected on, so their neighbours' counts and shares take in part of that weight.", "The empty d shell of Ra is projected on for the shares, and not for the counts.", "The d shell of Ra is wide enough to take in part of the neighbours' states, so its weight in the filled states can be too high.", "These states are calculated without spin–orbit coupling, which would split Se 4p.", "The remaining notes are on the crystal's structure and ground state.", "Nearly all the compounds of Ra from which the hull is built are copies of like elements' compounds, so a missing competing phase is likelier than usual.", "The gap in r²SCAN is typically 20 to 30% too narrow, by our tests."], "values": {"filled_shells": {"Se 4p": {"electrons_per_atom": 2.2, "centre_eV": -4.62, "lower_mark_eV": -6.4, "upper_mark_eV": -1.5}, "O 2p": {"electrons_per_atom": 5.0, "centre_eV": -2.26, "lower_mark_eV": -5.8, "upper_mark_eV": -0.6}}, "shares_within_0.3_eV_of_the_valence_band_top_percent": {"O 2p": 72, "Se 4p": 13, "Ra 6d": 4, "the rest": 12}, "shares_within_0.3_eV_of_the_conduction_band_bottom_percent": {"Se 4p": 43, "O 2p": 25, "Ra 6d": 13, "the rest": 19}, "shares_of_the_highest_filled_state_percent": {"O 2p": 73, "Se 4p": 13, "Ra 6d": 3, "the rest": 12}, "shares_of_the_lowest_empty_state_percent": {"Se 4p": 42, "O 2p": 21, "Ra 6d": 18, "the rest": 19}}, "structure": {"cell": {"a": 4.838, "b": 5.765, "c": 7.051, "beta": 107.38}, "sites": [["Ra", "2e", 0.1561, 0.25, 0.2903], ["Se", "2e", 0.4327, 0.25, 0.8363], ["O", "2e", 0.7977, 0.25, 0.8785], ["O", "4f", 0.3251, 0.0209, 0.6796]], "relaxed_in": "r²SCAN", "starting_structure": "a guess, made by putting other elements into another crystal's structure, with its cell estimated from like compounds, by learned potentials and a fit to DFT's volumes"}, "ground_state": {"method": "r²SCAN", "program": "our DFT code", "energy_above_hull_meV_per_atom": 0, "magnetic_order": "none"}, "run_times": {"this_property": ["Our DFT code, r²SCAN single point with density of states, 2 runs (10 atoms, 120 k-points, 1,080-point k-mesh for the density of states): 33 to 40 s each on 16 vCPUs (Intel Xeon).", "Of these, the runs added for the analysis of the shells (methods run: r²SCAN) used 8.8 vCPU-minutes.", "Of these, the runs added for the analysis of the band edges (methods run: r²SCAN) used 11 vCPU-minutes.", "A calculation may also rest on runs that weren't added for it."]}}